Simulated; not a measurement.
{"material": "Pmc2₁ InGaN₂(100) [wurtzite (11-20)] on F-43m ZnS(110)", "family": "junctions of semiconductors and insulators", "design": {"substrate": "ZnS", "film": "InGaN2", "fit": 1}, "method": "One abrupt interface between two stoichiometric slabs in vacuum, at 0 K, with the film strained to the substrate. Indices are on the axes of each space group's standard setting. Each crystal was relaxed beforehand in r²SCAN+rVV10 in VASP. The learned potential PET-MAD ranked its faces and endings, and with D3 chose the arrangement, and but for magnetic metals and some other magnets set the film's thinning and inner displacements and each slab's far face, which DFT holds as they are. r²SCAN+rVV10 in our DFT code (PAW, 480 eV, dipole correction) relaxed up to 6 Å on each side of the interface, and the same atoms of each slab alone, for up to three pairs of endings. The values are those of the pair with the highest work of separation less the cost of its two cuts, which is the potential's less what the bare slabs gain in DFT. Band edges are those of the unstrained bulk crystals in HSE06, plus any spin–orbit shift from r²SCAN in VASP, lined up by the atoms' potentials in each slab's middle, and followed to the interface along any field there.", "check_against_measurements": {"summary": "The valence offsets were compared with published measurements on 103 pairs, whatever face was measured, and the conduction offsets on 40, many of them derived from measured gaps. They were 0.91 and 0.93 eV off (root mean square). Half of the valence offsets were within 0.38 eV, but 19 missed by over 1 eV, and the worst by 3.9 eV. Sorted afterwards, those with a face that is said to be made neutral by a partly filled plane, or with a warning of a field, did no better than predicting no change, and those with a gap of over 6 eV were about 1.2 eV off. The work and the dipole are unchecked. About a fifth of the library was added after this comparison: most of its magnets, ordered alloys and semimetals, every crystal of over 24 atoms, and those with Pr, Nd or a noble gas.", "properties": {"valence offset": {"bar": "missed, with a mean error in a change of 0.92 eV, against a bar of 0.35 and 1.76 for predicting no change", "least_change_taken_as_resolved": "0.95 eV"}, "conduction offset": {"bar": "missed, with a mean error in a change of 0.70 eV, against a bar of 0.35 and 1.42 for predicting no change", "least_change_taken_as_resolved": "0.95 eV"}}}, "known_limit": "Our DFT code often warns that a k-mesh, which is shifted off Γ, lacks the crystal's symmetry. For 107 bulk crystals with that warning, the HSE06 gaps were within 0.1 eV of VASP's. Its effect on the slabs is untested.", "warnings": ["Under this face, InGaN₂'s ordered cell has planes with unlike shares of In and Ga, where a random alloy's are alike. So its bare levels and the values belong to this ordering and ending, and needn't be the alloy's.", "InGaN₂ is a small ordered cell, which stands for a crystal whose mixed atoms are usually disordered. Its gap and band edges may differ from a random one's by a few tenths of an eV.", "Nothing tests how far the two crystals would react in time, or whether this interface could be grown. Other faces, endings or oxygen contents can give very different values."], "caution": "Some of these results are doubtful; see the notes after them.", "substrate": {"formula": "ZnS", "space_group": "F-43m", "lattice_lengths_A": [5.37, 5.37, 5.37], "face": "(110)", "cells_in_the_ending": 1, "outer_planes_before_relaxing": "ZnS, ZnS at 1.9 Å", "on_the_relaxed_bare_face": "each element's outermost atom lies at a depth of 0.0 Å for S and 0.6 Å for Zn", "hse06_gap_eV": 3.4, "r2scan_rvv10_gap_without_spin_orbit_coupling_eV": 2.7, "spin_orbit_coupling_included": true, "bare_ionisation_energy_eV": 6.8, "bare_electron_affinity_eV": 3.39}, "film": {"formula": "InGaN2", "space_group": "Pmc2_1", "lattice_lengths_A": [3.341, 5.848, 5.45], "face": "(100)", "cells_in_the_ending": 1, "outer_planes_before_relaxing": "In₂N₂, Ga₂N₂ at 1.7 Å", "on_the_relaxed_bare_face": "each element's outermost atom lies at a depth of 0.0 Å for N, 0.1 Å for In and 1.7 Å for Ga", "note": "The lattice lengths are the unstrained crystal's, and the bare levels the strained film's.", "hse06_gap_eV": 1.59, "r2scan_rvv10_gap_without_spin_orbit_coupling_eV": 0.82, "spin_orbit_coupling_included": true, "bare_ionisation_energy_eV": 5.41, "bare_electron_affinity_eV": 3.81}, "fit": "2 cells of InGaN₂(100) on 3 of ZnS(110), with [001] along [001], in 61.2 Å² and 172 atoms; the film is strained by −1.5% and −2.6% in the plane and +1.8% along its normal", "values": {"valence_offset_eV": 0.09, "conduction_offset_eV": -1.72, "work_of_separation_J_per_m2": 0.83, "shortest_distance_across_A": 1.93, "interface_dipole_eV": -1.3, "alignment": "between types I and II, as the two valence edges are nearly level"}, "standard_errors": {}, "definitions": {"valence_offset_eV": "The film's valence edge less the substrate's.", "conduction_offset_eV": "The film's conduction edge less the substrate's.", "work_of_separation_J_per_m2": "The energy to part the interface into two relaxed slabs, with the film still strained.", "shortest_distance_across_A": "The shortest distance between an atom of the substrate and one of the film.", "interface_dipole_eV": "How far joining raises the film's levels against the substrate's, from where a common vacuum level puts them."}, "search": ["the learned potential PET-MAD, with D3's dispersion, relaxed 32 placings of 2 pairs of endings, and has a work of separation of 0.80 J/m² for this one", "ZnS ends, before relaxing and in one cell of its face, in ZnS, ZnS at 1.9 Å", "InGaN₂ ends, before relaxing and in one cell of its face, in In₂N₂, Ga₂N₂ at 1.7 Å", "InGaN₂'s indices are on its ordered cell's axes, and its (100) is the (11-20) face of its parent wurtzite"], "other_endings": ["in the same DFT with InGaN₂ ending in Ga₂N₂, In₂N₂ at 1.7 Å, which ranks 0.22 J/m² behind: valence offset −0.14 eV, conduction offset −1.95 eV, dipole −0.22 eV and work of separation 0.62 J/m², with a bare ionisation energy of 6.72 eV for InGaN₂ and N–Zn nearest across (its joined cell's furthest atom, of Zn, moved 2.11 Å; less sure, for a rearranged joined cell)"], "bonding": "shortest distance across 1.93 Å (N–Zn, the film's atom first); contacts within 1.17 times their covalent radii and 0.7 Å of both atoms' shortest: N–Zn 4.9 per nm² at 1.93–2.10 Å, In–S 4.9 per nm² at 2.55–2.60 Å", "structure": {"cell_A": [[0.0, 5.37, 0.0], [-11.392, 0.0, 0.0], [0.0, 0.0, 56.0]], "symbols": "Zn S Zn S Zn S Zn S Zn S Zn S Zn S Zn S Zn S Zn S Zn S Zn S Zn S Zn S Zn S Zn S Zn S Zn S Zn S Zn S Zn S Zn S Zn S Zn S Zn S Zn S Zn S Zn S Zn S Zn S Ga Ga N N In In N N Ga Ga N N In In N N Ga Ga N N In In N N Ga Ga N N In In N N Ga Ga N N In In N N Ga Ga N N In In N N Ga Ga N N In In N N Ga Ga N N In In N N Ga Ga N N In In N N Ga Ga N N In In N N Ga Ga N N In In N N Ga Ga N N In In N N Ga Ga N N In In N N Ga Ga N N In In N N", "substrate_atoms": 60, "positions_from_the_learned_potential_A": [[-5.7, 3.07, 7.83], [-3.8, 4.12, 7.27], [-7.59, 5.37, 9.21], [-5.7, 1.34, 9.31], [-5.7, 2.7, 11.21], [-7.59, 4.05, 11.16], [-3.8, 5.37, 13.08], [-5.7, 1.34, 13.08], [-5.7, 2.69, 14.98], [-3.8, 4.03, 14.98], [-7.6, 0.0, 16.88], [-5.7, 1.34, 16.88], [-5.7, 2.69, 18.78], [-7.6, 4.03, 18.78], [-7.64, 5.34, 20.73], [-5.7, 1.29, 20.59], [-5.6, 2.84, 22.27], [-7.59, 3.94, 22.61], [-7.32, 5.14, 24.59], [-5.76, 1.5, 24.13], [-1.9, 3.07, 7.83], [-0.0, 4.12, 7.27], [-3.8, 5.37, 9.21], [-1.9, 1.34, 9.31], [-1.9, 2.7, 11.21], [-3.8, 4.05, 11.16], [-0.0, 5.37, 13.08], [-1.9, 1.34, 13.08], [-1.9, 2.69, 14.98], [-0.0, 4.03, 14.98], [-3.8, 0.0, 16.88], [-1.9, 1.34, 16.88], [-1.9, 2.69, 18.78], [-3.8, 4.03, 18.78], [-3.79, 5.35, 20.71], [-1.88, 1.3, 20.62], [-1.95, 2.85, 22.29], [-3.78, 4.15, 22.67], [-3.74, 1.95, 25.04], [-1.7, 1.72, 24.33], [-9.5, 3.07, 7.83], [-7.6, 4.12, 7.27], [-11.39, 5.37, 9.21], [-9.49, 1.34, 9.31], [-9.49, 2.7, 11.21], [-11.39, 4.05, 11.16], [-7.6, 5.37, 13.08], [-9.49, 1.34, 13.08], [-9.49, 2.69, 14.98], [-7.6, 4.03, 14.98], [0.0, 0.0, 16.88], [-9.49, 1.34, 16.88], [-9.49, 2.69, 18.78], [0.0, 4.03, 18.78], [-11.33, 5.36, 20.7], [-9.49, 1.37, 20.72], [-9.46, 2.53, 22.78], [-11.36, 3.98, 22.6], [-0.47, 5.11, 24.54], [-9.43, 0.78, 24.42], [-1.69, 4.66, 48.4], [-3.1, 1.97, 48.4], [-1.51, 2.86, 48.73], [-3.28, 0.18, 48.73], [-0.51, 2.09, 47.03], [-4.28, 4.77, 47.03], [-0.63, 5.3, 46.92], [-4.16, 2.62, 46.92], [-1.49, 4.74, 45.23], [-3.31, 2.05, 45.23], [-1.54, 2.81, 45.28], [-3.26, 0.13, 45.28], [-0.55, 2.07, 43.56], [-4.24, 4.74, 43.57], [-0.62, 5.28, 43.56], [-4.17, 2.59, 43.56], [-1.47, 4.75, 41.86], [-3.32, 2.06, 41.86], [-1.56, 2.82, 41.86], [-3.23, 0.13, 41.86], [-0.55, 2.07, 40.16], [-4.24, 4.74, 40.16], [-0.62, 5.28, 40.16], [-4.17, 2.59, 40.16], [-1.47, 4.75, 38.46], [-3.32, 2.06, 38.46], [-1.56, 2.82, 38.46], [-3.23, 0.13, 38.46], [-0.55, 2.07, 36.76], [-4.24, 4.74, 36.76], [-0.62, 5.28, 36.76], [-4.17, 2.59, 36.76], [-1.47, 4.75, 35.06], [-3.32, 2.06, 35.06], [-1.56, 2.82, 35.06], [-3.23, 0.13, 35.06], [-0.55, 2.07, 33.36], [-4.24, 4.74, 33.36], [-0.62, 5.28, 33.36], [-4.17, 2.59, 33.36], [-1.47, 4.75, 31.66], [-3.32, 2.06, 31.66], [-1.56, 2.82, 31.66], [-3.23, 0.13, 31.66], [-0.58, 2.08, 29.92], [-4.21, 4.74, 29.96], [-0.68, 5.29, 29.91], [-4.16, 2.59, 29.97], [-1.46, 4.73, 28.16], [-3.34, 2.06, 28.28], [-1.59, 2.8, 28.18], [-3.26, 0.13, 28.16], [-0.42, 2.09, 26.53], [-4.51, 4.68, 26.69], [-0.55, 5.28, 26.54], [-4.35, 2.6, 26.74], [-7.39, 4.66, 48.4], [-8.8, 1.97, 48.4], [-7.21, 2.86, 48.73], [-8.97, 0.18, 48.73], [-6.21, 2.09, 47.03], [-9.98, 4.77, 47.03], [-6.33, 5.3, 46.92], [-9.86, 2.62, 46.92], [-7.18, 4.74, 45.23], [-9.0, 2.05, 45.23], [-7.23, 2.81, 45.28], [-8.95, 0.13, 45.28], [-6.24, 2.07, 43.56], [-9.94, 4.74, 43.57], [-6.32, 5.28, 43.56], [-9.87, 2.59, 43.56], [-7.16, 4.75, 41.86], [-9.02, 2.06, 41.86], [-7.25, 2.82, 41.86], [-8.93, 0.13, 41.86], [-6.24, 2.07, 40.16], [-9.94, 4.74, 40.16], [-6.32, 5.28, 40.16], [-9.87, 2.59, 40.16], [-7.16, 4.75, 38.46], [-9.02, 2.06, 38.46], [-7.25, 2.82, 38.46], [-8.93, 0.13, 38.46], [-6.24, 2.07, 36.76], [-9.94, 4.74, 36.76], [-6.32, 5.28, 36.76], [-9.87, 2.59, 36.76], [-7.16, 4.75, 35.06], [-9.02, 2.06, 35.06], [-7.25, 2.82, 35.06], [-8.93, 0.13, 35.06], [-6.24, 2.07, 33.36], [-9.94, 4.74, 33.36], [-6.32, 5.28, 33.36], [-9.87, 2.59, 33.36], [-7.16, 4.75, 31.66], [-9.02, 2.06, 31.66], [-7.25, 2.82, 31.66], [-8.93, 0.13, 31.66], [-6.23, 2.06, 29.96], [-10.0, 4.77, 29.98], [-6.28, 5.28, 29.96], [-9.92, 2.63, 30.05], [-7.22, 4.75, 28.33], [-9.08, 2.14, 28.36], [-7.28, 2.83, 28.28], [-8.92, 0.22, 28.34], [-6.47, 2.01, 26.52], [-9.86, 4.83, 26.62], [-6.54, 5.19, 26.53], [-9.88, 2.77, 26.79]], "relaxed_positions_A": [[-5.7, 3.07, 7.83], [-3.8, 4.12, 7.27], [-7.59, 5.37, 9.21], [-5.7, 1.34, 9.31], [-5.7, 2.7, 11.21], [-7.59, 4.05, 11.16], [-3.8, 5.37, 13.08], [-5.7, 1.34, 13.08], [-5.7, 2.69, 14.98], [-3.8, 4.03, 14.98], [-7.6, 0.0, 16.88], [-5.7, 1.34, 16.88], [-5.7, 2.69, 18.78], [-7.6, 4.03, 18.78], [-7.64, 5.35, 20.72], [-5.71, 1.29, 20.6], [-5.6, 2.85, 22.26], [-7.59, 3.95, 22.61], [-7.32, 5.15, 24.6], [-5.77, 1.49, 24.12], [-1.9, 3.07, 7.83], [-0.0, 4.12, 7.27], [-3.8, 5.37, 9.21], [-1.9, 1.34, 9.31], [-1.9, 2.7, 11.21], [-3.8, 4.05, 11.16], [0.0, 5.37, 13.08], [-1.9, 1.34, 13.08], [-1.9, 2.69, 14.98], [0.0, 4.03, 14.98], [-3.8, 0.0, 16.88], [-1.9, 1.34, 16.88], [-1.9, 2.69, 18.78], [-3.8, 4.03, 18.78], [-3.79, 5.36, 20.7], [-1.88, 1.3, 20.63], [-1.95, 2.85, 22.29], [-3.78, 4.16, 22.67], [-3.75, 1.95, 25.06], [-1.71, 1.71, 24.33], [-9.5, 3.07, 7.83], [-7.6, 4.12, 7.27], [-11.39, 5.37, 9.21], [-9.49, 1.34, 9.31], [-9.49, 2.7, 11.21], [-11.39, 4.05, 11.16], [-7.6, 5.37, 13.08], [-9.49, 1.34, 13.08], [-9.49, 2.69, 14.98], [-7.6, 4.03, 14.98], [0.0, 0.0, 16.88], [-9.49, 1.34, 16.88], [-9.49, 2.69, 18.78], [0.0, 4.03, 18.78], [-11.34, 5.36, 20.71], [-9.49, 1.37, 20.72], [-9.46, 2.53, 22.76], [-11.36, 3.98, 22.61], [-0.48, 5.1, 24.56], [-9.43, 0.79, 24.42], [-1.69, 4.64, 48.41], [-3.1, 1.96, 48.41], [-1.52, 2.85, 48.74], [-3.28, 0.16, 48.74], [-0.51, 2.07, 47.04], [-4.28, 4.76, 47.04], [-0.64, 5.29, 46.93], [-4.16, 2.61, 46.93], [-1.49, 4.73, 45.24], [-3.31, 2.04, 45.24], [-1.54, 2.8, 45.29], [-3.26, 0.11, 45.29], [-0.55, 2.05, 43.57], [-4.25, 4.73, 43.57], [-0.62, 5.27, 43.57], [-4.18, 2.58, 43.57], [-1.47, 4.74, 41.87], [-3.32, 2.04, 41.87], [-1.56, 2.81, 41.87], [-3.24, 0.12, 41.87], [-0.55, 2.05, 40.17], [-4.25, 4.73, 40.17], [-0.62, 5.27, 40.17], [-4.18, 2.58, 40.17], [-1.47, 4.74, 38.47], [-3.32, 2.04, 38.47], [-1.56, 2.81, 38.47], [-3.24, 0.12, 38.47], [-0.55, 2.05, 36.77], [-4.25, 4.73, 36.77], [-0.62, 5.27, 36.77], [-4.18, 2.58, 36.77], [-1.47, 4.74, 35.07], [-3.32, 2.04, 35.07], [-1.56, 2.81, 35.07], [-3.24, 0.12, 35.07], [-0.55, 2.05, 33.37], [-4.25, 4.73, 33.37], [-0.62, 5.27, 33.37], [-4.18, 2.58, 33.37], [-1.47, 4.74, 31.67], [-3.32, 2.04, 31.67], [-1.56, 2.81, 31.67], [-3.24, 0.12, 31.67], [-0.59, 2.07, 29.92], [-4.21, 4.73, 29.96], [-0.68, 5.28, 29.93], [-4.17, 2.58, 29.99], [-1.46, 4.72, 28.16], [-3.34, 2.06, 28.29], [-1.59, 2.8, 28.18], [-3.26, 0.12, 28.16], [-0.43, 2.09, 26.52], [-4.5, 4.7, 26.66], [-0.54, 5.28, 26.56], [-4.37, 2.61, 26.76], [-7.39, 4.64, 48.41], [-8.8, 1.96, 48.41], [-7.21, 2.85, 48.74], [-8.97, 0.16, 48.74], [-6.21, 2.07, 47.04], [-9.98, 4.76, 47.04], [-6.33, 5.29, 46.93], [-9.86, 2.61, 46.93], [-7.19, 4.73, 45.24], [-9.0, 2.04, 45.24], [-7.23, 2.8, 45.29], [-8.95, 0.11, 45.29], [-6.25, 2.05, 43.57], [-9.94, 4.73, 43.57], [-6.32, 5.27, 43.57], [-9.87, 2.58, 43.57], [-7.16, 4.74, 41.87], [-9.02, 2.04, 41.87], [-7.25, 2.81, 41.87], [-8.93, 0.12, 41.87], [-6.25, 2.05, 40.17], [-9.94, 4.73, 40.17], [-6.32, 5.27, 40.17], [-9.87, 2.58, 40.17], [-7.16, 4.74, 38.47], [-9.02, 2.04, 38.47], [-7.25, 2.81, 38.47], [-8.93, 0.12, 38.47], [-6.25, 2.05, 36.77], [-9.94, 4.73, 36.77], [-6.32, 5.27, 36.77], [-9.87, 2.58, 36.77], [-7.16, 4.74, 35.07], [-9.02, 2.04, 35.07], [-7.25, 2.81, 35.07], [-8.93, 0.12, 35.07], [-6.25, 2.05, 33.37], [-9.94, 4.73, 33.37], [-6.32, 5.27, 33.37], [-9.87, 2.58, 33.37], [-7.16, 4.74, 31.67], [-9.02, 2.04, 31.67], [-7.25, 2.81, 31.67], [-8.93, 0.12, 31.67], [-6.24, 2.05, 29.96], [-10.0, 4.76, 29.98], [-6.28, 5.27, 29.98], [-9.92, 2.62, 30.07], [-7.22, 4.74, 28.33], [-9.08, 2.13, 28.37], [-7.28, 2.82, 28.28], [-8.93, 0.21, 28.35], [-6.48, 2.04, 26.51], [-9.84, 4.82, 26.61], [-6.54, 5.21, 26.55], [-9.89, 2.77, 26.81]], "largest_force_eV_per_A": 0.035}, "notes_on_the_results": {"warnings": ["The joined cell has rearranged, moving an atom of Zn in ZnS by 2.0 Å, and another search could end elsewhere."]}, "run_times": ["structure search with the learned potential PET-MAD and D3 (172 atoms): 287 s on 16 vCPUs (AMD EPYC).", "r²SCAN+rVV10 potentials and edges of a bulk crystal in our DFT code, 2 runs (2 to 8 atoms): 4 s each on 16 vCPUs (AMD EPYC).", "HSE06 band edges of a bulk crystal in our DFT code, 2 runs (2 to 8 atoms): 9 to 22 s each on 16 vCPUs (AMD EPYC, Intel Xeon).", "r²SCAN+rVV10 relaxation of a slab in our DFT code, 5 runs (60 to 172 atoms): 46 to 427 s each on 16 vCPUs (AMD EPYC).", "r²SCAN+rVV10 single point of a slab in our DFT code, 5 runs (60 to 172 atoms): 29 to 230 s each on 16 vCPUs (AMD EPYC)."]}